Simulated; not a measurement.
{"formula": "Zr2IrPt", "space_group": "Pmc2_1", "property": "orbital make-up of the electronic states", "method": {"name": "r²SCAN, with Löwdin's projections of the states", "program": "our DFT code", "known_error": "In our tests on 61 crystals, our DFT code and VASP agreed within 0.05 eV on a centre and 1 point on a share nine times in ten, but another choice of orbitals often changes a share by 10 to 60% of itself, and typically moves a centre by 0.1 eV, or by 0.3 for an early metal's d and 0.7 for a metal's p."}, "notes": ["Our DFT code projects the states on free atoms' orbitals, made orthogonal by Löwdin's method, and our own script averages over energy, so counts and shares are approximate.", "A shell's centre is the mean energy of the middle 80% of its filled states, over all its element's atoms, and its marks are the means around their 10% and 90% points. Its count includes its share of the bonds, so a formally empty shell has one too.", "Energies are from the Fermi level, and states are counted down to −12 eV, or −17 for Zr 4d. A shell may have gaps between its marks, so its centre is a mean and needn't be a level. Weight in a distant band can pull a mark far out, and the centre too.", "Densities of states are of both spins, and are converged to about 5%, except beside narrow peaks and in dips. Those at the Fermi level are averaged over about 0.1 eV, so beside a steep edge they take in its tail.", "The rest of the states lies in shells that aren't named, such as most elements' outer s, or in no orbital, as between the atoms. Most metals' empty p shells aren't projected on, so their neighbours' counts and shares take in part of that weight.", "These states are calculated without spin–orbit coupling, which would split Ir 5d and Pt 5d."], "values": {"filled_shells": {"Zr 4d": {"electrons_per_atom": 2.9, "centre_eV": -2.77, "lower_mark_eV": -5.3, "upper_mark_eV": -0.4}, "Ir 5d": {"electrons_per_atom": 8.0, "centre_eV": -3.01, "lower_mark_eV": -4.8, "upper_mark_eV": -1.6}, "Pt 5d": {"electrons_per_atom": 8.9, "centre_eV": -4.04, "lower_mark_eV": -5.2, "upper_mark_eV": -2.3}}, "states_at_the_fermi_level_per_eV_per_atom": 0.79, "mean_states_per_eV_per_atom_in_ranges_from_the_fermi_level": {"−1.5 to 0 eV": 0.57, "−0.3 to 0 eV": 0.74, "0 to 0.3 eV": 0.68, "0 to 1.5 eV": 0.61}, "shares_at_the_fermi_level_percent": {"Zr 4d": 64, "Ir 5d": 9, "Pt 5d": 5, "the rest": 22}, "states_at_the_fermi_level_per_eV_per_atom_of_its_element": {"Zr 4d": 1.01, "Ir 5d": 0.3, "Pt 5d": 0.16}}, "structure": {"cell": {"a": 4.377, "b": 5.435, "c": 6.314}, "sites": [["Zr", "2a", 0, 0.1151, 0], ["Zr", "2b", 0.5, 0.3956, 0.353], ["Ir", "2a", 0, 0.4193, 0.6315], ["Pt", "2b", 0.5, 0.0884, 0.7197]], "relaxed_in": "r²SCAN", "starting_structure": "a guess, made by putting other elements into another crystal's structure, and relaxing or resizing it with learned potentials"}, "ground_state": {"method": "r²SCAN", "program": "our DFT code", "energy_above_hull_meV_per_atom": 8, "magnetic_order": "none"}, "notes_on_the_results": {"notes": ["Within 1.5 eV of the Fermi level the density of states, per eV and atom and averaged over about 0.1 eV, is highest (0.84) at +1.00 eV. Within 1.5 eV of the Fermi level it is lowest (0.41) at +0.65 eV."]}, "run_times": {"this_property": ["Our DFT code, r²SCAN single point with density of states (8 atoms, 336 k-points, 1,980-point k-mesh for the density of states): 38 s on 16 vCPUs (AMD EPYC)."]}}